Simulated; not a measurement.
{"property": "local vibrational modes of a defect", "host": "α-quartz SiO₂", "formula": "SiO2", "defect": "F on a site of O", "symbol": "F_O", "charge": "+1", "space_group_of_the_host": "P3_221", "series": ["Local modes of an atom on a site of O in α-quartz SiO₂", "Local modes of F_O in α-quartz SiO₂, by charge", "Local modes of F_O(+1) across hosts"], "method": "Every value is calculated by DFT, and not measured, in the plane-wave PAW program VASP 6.6.1, and is in the meta-GGA r²SCAN unless it's under another method's name. The cell has 72 sites, on the lattice of r²SCAN in our DFT code, with one mean-value k-point, a cutoff of 500 eV and the PAW files F_GW_new, O_GW_new and Si. Its charge has a uniform background, and its forces no correction for that. Each run began with a rough one in PBEsol, from neutral atoms, whose mismatch in charge can set off a BRMIX warning there. The form and spin that it starts from were the lowest at this charge in HSE06, in a search of many sites, shapes and spins in our DFT code, on an earlier build, in which this charge is stable for some Fermi levels. That leaves out states whose carrier spreads into the host's bands. Such a search misses a lower form in about 4% of cases. r²SCAN relaxed that start, and moved the light atom (F#1) by ±0.02 Å along three axes. The other force constants began as the perfect supercell's in r²SCAN, with guessed springs for new bonds. Those that a local mode needs were then calculated, by further moves along it, until at least 95% of it lay along calculated moves. That analysis is by our own code. To compare methods, the screened hybrid HSE06 and the GGAs PBEsol and RPBE were each set to relax the defect in that cell, and to move one light atom there along its stiffest axis. All keep that one lattice. Each method's own would change its values. There is no dispersion term, spin–orbit coupling, temperature or zero-point expansion of the lattice.", "lab_check": "For modes of heavier atoms, r²SCAN passed a check against 45 measured lines in semiconductors, with none in an oxide. It found no mode for one. Its harmonic values of the rest were 2.0% off on average and 9% at worst, and its changes between defects in one host were 8% off, with the right sign in 269 of the 270 that were over 3%. HSE06 was about 2% off, and PBEsol and RPBE 3 to 4% too low. Over both H and heavier atoms, 45 isotope shifts were 4.6% off. Most of the measured lines were read in abstracts, reviews and tables, and no mode in a gap of the host's bands was among them.", "known_error": "In 95 defects in oxides, nitrides and other crystals with wide gaps, a cell of about twice this size changed local modes by 0.5% on average and 2.6% at most, but for one that relaxed otherwise. A 2×2×2 k-mesh changed those of about 120 defects by 0.2% on average and 3% at most. Harder PAW files at 950 eV changed 115 defects' modes by 0.5% on average and 7% at most. Moving every atom changed three defects' by at most 0.2%. A mode near a band's edge can count as local in one cell and not in another, and one can be missed if it's weakly localised, above all in a gap, or if it lies mostly on a displaced neighbour. Under 1,000 cm⁻¹ HSE06's values, which come from its forces, are now and then rough. ", "definitions": "A local mode here lies outside the perfect crystal's phonon bands (over 1% above their top, or in a gap and 2.5% clear of them), and has at least 30% of its kinetic energy on the light atoms and their neighbours. The defect's other atoms may have modes of their own, which are given apart, and only where they were calculated and lie over 2% above the bands. The point group is that of the atoms within about 3 Å of the defect, to 0.05 Å. Modes that it makes degenerate are given as one, at their mean, since the cell's shape and its k-points can split them, and can lower the point group too. Wavenumbers are harmonic unless they're called anharmonic, and are for each element's commonest isotope. Whether a mode shows in infrared absorption or Raman scattering isn't calculated. A light atom's force constants and own wavenumbers are with every other atom held, along its three principal axes, and aren't lines of a spectrum. Its quartiles are those of the wavenumbers among which its kinetic energy along that axis is shared once all atoms move. Inside the host's bands these are rough, since they rest mostly on the perfect crystal's force constants, and are no sharp lines. A small v is a vacancy.", "structure_in_r²SCAN": {"shape": "One F lies on a 2-fold site of O, with 2 Si at 1.74 to 1.77 Å.", "point_group": "C1", "atoms_Å": {"F#1": "0.000 0.000 0.000", "Si#2": "0.522 -1.480 0.746", "Si#3": "-1.077 0.697 -1.220"}, "largest_force_left_eV/Å": 0.008}, "electrons_in_r²SCAN": {"net_spin_μB": 0, "least_gap_within_one_spin_at_the_k_point_eV": 6.87, "energies_of_other_net_spins_above_it_unrelaxed_eV": {"2 μB": 6.93}}, "top_of_the_host's_phonon_bands_in_r²SCAN": "1226 cm⁻¹, from the force constants of a perfect cell of 144 sites. Those lack the long-range field of the longest longitudinal optical waves, which may lie higher, or in a gap. Without that field a gap among the optical bands can also close, and a mode in it then isn't listed.", "local_modes": "In r²SCAN none was found about F#1, whose motion is shared among the host's own modes, or only weakly localised.", "light_atoms_in_r²SCAN": [{"atom": "F#1", "neighbours_Å": {"Si#2": 1.738, "Si#3": 1.77}, "angle_between_them_°": 145, "principal_axes": [{"axis": "-0.45 0.70 -0.55", "force_constant_eV/Å²": 20.7, "own_wavenumber_cm⁻¹": 544, "quartiles_cm⁻¹": [510, 560, 560]}, {"axis": "0.49 0.71 0.50", "force_constant_eV/Å²": 7.5, "own_wavenumber_cm⁻¹": 328, "quartiles_cm⁻¹": [210, 300, 380]}, {"axis": "0.74 -0.05 -0.67", "force_constant_eV/Å²": 4.28, "own_wavenumber_cm⁻¹": 248, "quartiles_cm⁻¹": [140, 210, 290]}]}], "own_wavenumber_of_F#1_along_its_stiffest_axis": {"by_method_cm⁻¹": {"r²SCAN": 544, "HSE06": 546, "PBEsol": 522, "RPBE": 502}, "methods'_range_as_%_of_their_mean": 8.4}, "bonds_by_method_Å": {"mean from F#1 to Si#2 and Si#3": {"r²SCAN": 1.754, "HSE06": 1.749, "PBEsol": 1.765, "RPBE": 1.782}}, "host_crystal": {"primitive_cell_Å": ["4.9192 0.0000 0.0000", "-2.4596 4.2602 0.0000", "0.0000 0.0000 5.4160"], "supercell_matrices": {"72 sites": [[-1, -2, -1], [1, 2, -1], [2, 0, -1]]}}, "run_times": ["r²SCAN relaxation, force constants and local modes, in VASP, in the small cell (72 atoms): 810 s on 16 vCPUs (AMD EPYC).", "HSE06 relaxation and displacements, in VASP, in the small cell (72 atoms): 1,934 s on 16 vCPUs (AMD EPYC).", "PBEsol relaxation and displacements, in VASP, in the small cell (72 atoms): 268 s on 16 vCPUs (Intel Xeon).", "RPBE relaxation and displacements, in VASP, in the small cell (72 atoms): 352 s on 16 vCPUs (AMD EPYC).", "r²SCAN single point at another spin, in VASP, in the small cell (72 atoms): 153 s on 16 vCPUs (Intel Xeon)."]}